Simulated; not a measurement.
{"property": "nucleation of a metal on a surface: a small cluster, flat against heaped", "metal": "Cu", "atoms": 2, "substrate": "bare monoclinic ZrO₂(-111)", "series": ["Cu clusters on bare monoclinic ZrO₂(-111), by the number of atoms", "Clusters of 2 atoms on bare monoclinic ZrO₂(-111), by the metal", "Clusters of 2 Cu atoms, by the substrate"], "slab": "The slab was cut from the bulk crystal, with 3 trilayers, of which the lowest is held. Its back is bare and relaxed. Its cell has 108 atoms.", "method": "Plane-wave PAW DFT, with a dipole correction, a 2×2 k-mesh and 0.03 eV of Gaussian smearing, from which the energies are extrapolated to none. r²SCAN+rVV10 (cutoff 570 eV) chose the structures. PBEsol (510 eV) and rev-vdW-DF2 (510 eV) relaxed those again wherever they give a value, with no wider search. All are on r²SCAN+rVV10's lattice. HSE06+D3(BJ) (510 eV) gives single points on r²SCAN+rVV10's structures. In the DFT code each final energy had a search for lower electronic states with collinear spins, which doesn't try every magnetic order. There is no spin–orbit, zero-point or thermal term, and no vibrations were calculated. The free atom is in each method's lowest state, which needn't be the real atom's.", "search": "The learned potentials PET-MAD-S v1.6.0 and PET-OMat-S v1.0.0 (with D3) and a third one relaxed 350 random, grown and altered starts, and any that split or came within 4.3 Å of its periodic image was dropped. r²SCAN+rVV10 at 450 eV on a 1×1 k-mesh shifted off Γ began to relax 16 of their low structures, and went on with 8, of which 2 had the full settings. A potential also chose some of the relaxations' steps, but every structure here ends on DFT's own forces (at most 0.06 eV/Å, or 0.08 in the other relaxed methods).", "definitions": "A cluster is heaped if an atom sits on top of others, or stands over 1.2 Å above one and clearly further from the slab, so an upright one counts. Any other is called flat, and can be tilted, puckered or even three-dimensional. Either may be a saddle. One under which a bond of the slab has parted counts apart, as reacted. Reactions, alloying and defects weren't searched for. But for their difference, the energies are of the lower of flat and heaped, and a positive binding is a gain.", "known_errors": "This method missed our own marks against measurements. In r²SCAN+rVV10, dimers' binding on metals had a median error of 47% (0.09 eV; always guessing the measured median gives 34%), too strong in 6 of 14, with the right sign in 10 of 11 changes over 0.1 eV. Lone atoms' binding, nearly all on metals, had a median error of 26% (0.53 eV; always guessing the measured median gives 15%), too strong in 21 of 26, with the right sign in 48 of 62 changes over 0.1 eV. Whether the flat cluster of six is the lower gave the observed wetting in 50 of 59 pairs, and wrongly said 'wets' in 9 and 'does not wet' in 0, while guessing that metals alone are wetted gets 50. No nitride, silica or passivated face was among these. A search of twice the effort from another seed, on 25 random pairs of this sort, ended over 0.1 eV lower for 8 of 129 structures and as much higher for 1 (by at most 1.2 eV, or 11% of that one's binding against free atoms). It found 6 forms that the first hadn't, and missed 3. With a denser mesh (and a metal one layer thicker) or a wider sheet, the binding per atom of 12 clusters of four against free atoms moved by at most 0.09 eV (2%). Heaped less flat moved by at most 0.11 eV (10% of its mean size), but for one case whose new search missed the lowest heap, by 2.0 eV.", "energies_eV": {"binding per atom, against lone adatoms": {"r²SCAN+rVV10": 0.84, "PBEsol": 0.97, "rev-vdW-DF2": 0.91, "HSE06+D3(BJ)": 0.81}, "binding of the last atom, against a lone adatom": {"r²SCAN+rVV10": 1.68, "PBEsol": 1.94, "rev-vdW-DF2": 1.82, "HSE06+D3(BJ)": 1.61}, "energy per atom over the bulk metal": {"r²SCAN+rVV10": 1.67, "PBEsol": 1.66, "rev-vdW-DF2": 1.45}, "binding per atom, against free atoms": {"r²SCAN+rVV10": 2.47, "PBEsol": 2.41, "rev-vdW-DF2": 2.15, "HSE06+D3(BJ)": 2.08}}, "agreement_on_the_sign": {"binding per atom, against lone adatoms": "all 4 methods agree"}, "forms_not_found": {"heaped": "Of the heaped structures that r²SCAN+rVV10 followed, 5 became flat."}, "structures_in_r²SCAN+rVV10": {"surface_cell_ang": [[11.97, 0.0], [-4.98, 11.11]], "flat": {"shape": "a line", "raised_atoms": 0, "distances_between_neighbours_ang": [2.27], "each_atom's_nearest_in_the_slab_ang": ["O 2.06", "O 1.97"], "heights_over_the_clean_slab's_highest_atom_but_H_ang": [1.01, 0.96], "largest_move_of_a_slab_atom_but_H_ang": 0.47, "bader_charge_e": 0.11, "atoms'_Hirshfeld_moments_muB": [0.0, 0.0], "moment_of_the_cell_muB": 0.0, "highest_filled_and_lowest_empty_level_on_the_mesh_from_the_vacuum_eV": [-5.28, -2.81], "binding_within_the_cluster_lifted_off_and_frozen_eV": 2.22, "binding_of_that_frozen_cluster_to_the_slab_eV": 2.72, "distance_to_its_periodic_image_ang": 10.0, "atoms_from_its_middle_ang": ["Cu 0.67 -0.92 0.02", "Cu -0.67 0.92 -0.02"], "nearest_slab_atoms_ang": ["O -1.35 2.53 -0.93", "O 1.61 -2.06 -1.41", "Zr -0.34 -1.52 -2.36", "Zr -0.18 1.88 -2.51", "O -1.54 0.29 -2.59", "O 1.69 1.90 -1.49", "Zr 2.81 -0.01 -1.85", "O 0.96 0.00 -3.11"]}}, "states_in_HSE06+D3(BJ)": {"flat": {"moment_of_the_cell_muB": 0.0, "highest_filled_and_lowest_empty_level_on_the_mesh_from_the_vacuum_eV": [-5.46, -2.39]}, "clean slab": {"band_edges_from_the_vacuum_on_a_2x2_mesh_through_Gamma_eV": [-7.54, -2.34]}}, "lone_adatom": {"binding_against_the_free_atom_eV": {"r²SCAN+rVV10": 1.63, "PBEsol": 1.44, "rev-vdW-DF2": 1.24, "HSE06+D3(BJ)": 1.27}, "in_r²SCAN+rVV10": {"each_atom's_nearest_in_the_slab_ang": ["O 1.88"], "heights_over_the_clean_slab's_highest_atom_but_H_ang": [0.86], "largest_move_of_a_slab_atom_but_H_ang": 0.34, "bader_charge_e": 0.1, "atoms'_Hirshfeld_moments_muB": [0.6], "moment_of_the_cell_muB": 1.0, "highest_filled_and_lowest_empty_level_on_the_mesh_from_the_vacuum_eV": [-4.63, -3.19]}}, "free_atom's_unpaired_electrons": {"r²SCAN+rVV10": 1.0, "PBEsol": 1.0, "rev-vdW-DF2": 1.0, "HSE06+D3(BJ)": 1.0}, "bulk_metal_cohesive_energy_eV": {"r²SCAN+rVV10": 4.14, "PBEsol": 4.08, "rev-vdW-DF2": 3.6}, "clean_slab_in_r²SCAN+rVV10": {"band_edges_from_the_vacuum_on_a_2x2_mesh_through_Gamma_eV": [-6.85, -2.73]}, "run_times": ["relaxations with a learned potential, and not DFT, 5 runs (109 to 110 atoms): 1 to 11 s each on one shared H100.", "search for a cluster's structures on the learned potential PET-MAD-S v1.6.0, 2 runs (109 to 110 atoms): 494 to 520 s each on 8 vCPUs (AMD EPYC, Intel Xeon).", "search for a cluster's structures on the learned potential PET-OMat-S v1.0.0, 2 runs (109 to 110 atoms): 418 to 465 s each on 8 vCPUs (AMD EPYC).", "r²SCAN+rVV10 points of a first look at a cluster, in the DFT code, 10 runs (109 to 110 atoms): 162 to 423 s each on 8 vCPUs (AMD EPYC 9755, Intel Xeon).", "r²SCAN+rVV10 points of a first look at a cluster (first steps chosen on PET-MAD-S v1.6.0, corrected to them), in the DFT code, 8 runs (109 to 110 atoms): 166 to 549 s each on 8 vCPUs (AMD EPYC, AMD EPYC 9755, Intel Xeon).", "r²SCAN+rVV10 points of a first look at a cluster (first steps chosen on PET-OMat-S v1.0.0, corrected to them), in the DFT code, 9 runs (109 to 110 atoms): 179 to 475 s each on 8 vCPUs (AMD EPYC, AMD EPYC 9755, Intel Xeon).", "r²SCAN+rVV10 points that relax a cluster, in the DFT code, 5 runs (109 to 110 atoms): 155 to 420 s each on 8 vCPUs (AMD EPYC, AMD EPYC 9755).", "r²SCAN+rVV10 points that relax a cluster (first steps chosen on PET-MAD-S v1.6.0, corrected to them), in the DFT code, 4 runs (109 to 110 atoms): 219 to 426 s each on 8 vCPUs (AMD EPYC, AMD EPYC 9755, Intel Xeon).", "r²SCAN+rVV10 points that relax a cluster (first steps chosen on PET-OMat-S v1.0.0, corrected to them), in the DFT code, 2 runs (110 atoms): 241 to 252 s each on 8 vCPUs (AMD EPYC, AMD EPYC 9755).", "r²SCAN+rVV10 points that relax a cluster, with the search for lower states (first steps chosen on PET-MAD-S v1.6.0, corrected to them), in the DFT code, 2 runs (110 atoms): 772 to 1,238 s each on 16 vCPUs (AMD EPYC, Intel Xeon).", "PBEsol points that relax a cluster, with the search for lower states (first steps chosen on PET-MAD-S v1.6.0, corrected to them), in the DFT code (110 atoms): 179 s on 16 vCPUs (AMD EPYC).", "rev-vdW-DF2 points that relax a cluster, with the search for lower states (first steps chosen on PET-MAD-S v1.6.0, corrected to them), in the DFT code (110 atoms): 147 s on 16 vCPUs (AMD EPYC).", "HSE06+D3(BJ) single point of a cluster on its slab, with the search for lower states, in the DFT code, 2 runs (109 to 110 atoms): 59 to 74 s each on one H100.", "r²SCAN+rVV10 single points of a cluster lifted off its slab, with the search for lower states, in the DFT code (2 atoms): 49 s on 8 vCPUs (AMD EPYC).", "r²SCAN+rVV10 relaxation of a clean slab (108 atoms): 645 s on 16 vCPUs (Intel Xeon).", "test of whether clusters break a slab's bonds, on the learned potential PET-MAD-S v1.6.0 (112 atoms): 164 s on 4 vCPUs (AMD EPYC).", "test of whether clusters break a slab's bonds, on the learned potential PET-OMat-S v1.0.0 (112 atoms): 121 s on 4 vCPUs (AMD EPYC).", "drawing of a cluster's random starts, 14 runs (109 to 114 atoms): 3 to 4 s each on 4 vCPUs (AMD EPYC).", "r²SCAN+rVV10 points that relax a cluster, with the search for lower states, in the DFT code (109 atoms): 741 s on 16 vCPUs (Intel Xeon).", "PBEsol relaxation of a clean slab, 2 runs (108 atoms): 99 to 206 s each on 16 vCPUs (Intel Xeon).", "PBEsol points that relax a cluster, with the search for lower states, in the DFT code (109 atoms): 328 s on 16 vCPUs (Intel Xeon 6975P-C).", "rev-vdW-DF2 relaxation of a clean slab, 2 runs (108 atoms): 133 to 231 s each on 16 vCPUs (Intel Xeon).", "rev-vdW-DF2 points that relax a cluster, with the search for lower states, in the DFT code (109 atoms): 577 s on 16 vCPUs (Intel Xeon Platinum 8375C).", "r²SCAN+rVV10 single point of a clean slab, with the search for lower states, in the DFT code (108 atoms): 522 s on 16 vCPUs (AMD EPYC 9755).", "r²SCAN+rVV10 states of a free atom in the DFT code (1 atoms): 40 s on 8 vCPUs (AMD EPYC).", "r²SCAN+rVV10 relaxation of a bulk metal in the DFT code (1 atoms): 10 s on 8 vCPUs (AMD EPYC).", "r²SCAN+rVV10 single point of a clean slab, for its band edges, in the DFT code (108 atoms): 24 s on 32 vCPUs (Intel Xeon).", "PBEsol single point of a clean slab, with the search for lower states, in the DFT code (108 atoms): 89 s on 16 vCPUs (AMD EPYC).", "PBEsol states of a free atom in the DFT code (1 atoms): 11 s on 8 vCPUs (AMD EPYC).", "PBEsol relaxation of a bulk metal in the DFT code (1 atoms): 8 s on 8 vCPUs (AMD EPYC).", "rev-vdW-DF2 single point of a clean slab, with the search for lower states, in the DFT code (108 atoms): 103 s on 16 vCPUs (AMD EPYC).", "rev-vdW-DF2 states of a free atom in the DFT code (1 atoms): 20 s on 8 vCPUs (AMD EPYC).", "rev-vdW-DF2 relaxation of a bulk metal in the DFT code (1 atoms): 8 s on 8 vCPUs (AMD EPYC).", "HSE06+D3(BJ) single point of a clean slab, with the search for lower states, in the DFT code (108 atoms): 2,387 s on 32 vCPUs (AMD EPYC 9755).", "HSE06+D3(BJ) states of a free atom in the DFT code (1 atoms): 29 s on 8 vCPUs (AMD EPYC).", "HSE06+D3(BJ) single point of a clean slab, for its band edges, in the DFT code (108 atoms): 110 s on 32 vCPUs (Intel Xeon)."]}